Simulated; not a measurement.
{"formula": "Cr3MoSe8", "space_group": "Pm", "property": "altermagnetism and spin splitting", "method": {"name": "r²SCAN+rVV10", "program": "dft", "known_error": "Its classing of a given order agreed with a second analysis for all 137 antiferromagnets in our tests, so it is as sure as the calculated order and structure."}, "notes": ["The remaining notes are on the crystal's structure and ground state.", "r²SCAN+rVV10 can give a metal moments that are too large, or that the real one lacks, and can choose the wrong order."], "caution": "The crystal's structure or ground state is in some doubt; see the notes after the results.", "structure": {"cell": {"a": 5.705, "b": 3.318, "c": 12.985, "beta": 98.38}, "sites": [["Cr", "1a", 0, 0, 0], ["Cr", "1a", 0.5044, 0, 0.5003], ["Cr", "1b", 0.5001, 0.5, 0.0004], ["Mo", "1b", 0.9982, 0.5, 0.5002], ["Se", "1a", 0.1307, 0, 0.3745], ["Se", "1a", 0.2142, 0, 0.6262], ["Se", "1a", 0.6256, 0, 0.8785], ["Se", "1a", 0.7067, 0, 0.1226], ["Se", "1b", 0.1255, 0.5, 0.878], ["Se", "1b", 0.2059, 0.5, 0.122], ["Se", "1b", 0.6175, 0.5, 0.3761], ["Se", "1b", 0.7, 0.5, 0.6246]], "relaxed_in": "r²SCAN+rVV10", "starting_structure": "a guess, made by putting other elements into another crystal's structure, and relaxing or resizing it with learned potentials"}, "values": {"is_altermagnet": false, "largest_spin_moment_within_a_sphere_μB": 2.17}, "ground_state": {"method": "r²SCAN+rVV10", "program": "dft", "energy_above_hull_meV_per_atom": 129, "magnetic_order": "antiferromagnetic"}, "notes_on_the_results": {"notes": ["In the calculated order, spins are opposed in half of the Cr1–Cr3 pairs at 3.30 Å and in all of the Cr1–Cr1 pairs at 3.32 Å. An element's sites are numbered as they come in the structure. The real crystal's pattern can be another.", "It isn't an altermagnet, since a translation takes one spin's atoms to the other's, which makes the two spins' bands the same at every k-point. None of the orders that were searched is one.", "The remaining notes are on the crystal's structure and ground state.", "The crystal's relaxation moved far from the starting structure.", "Another structure of this formula, one built by analogy in space group P-6m2, lies 5 meV per atom below the crystal.", "The ground state's bands, in r²SCAN+rVV10, touch or overlap only slightly, and that functional can close a real gap."]}}